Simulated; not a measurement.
{"formula": "HgAs2S4", "space_group": "C2/m", "property": "band gap", "method": {"name": "HSE06, without phonons or spin–orbit coupling, but for the values that name the coupling", "program": "dft", "known_error": "In our tests on 150 semiconductors to which it gave 1 to 4 eV, HSE06 missed the measured gap by 0.3 eV on average, and was up to about 1 eV too narrow in ionic ones."}, "notes": ["The change that spin–orbit coupling makes to the gap is from HSE06 made self-consistent with it.", "Coordinates of k are in the reciprocal axes of the conventional cell."], "structure": {"cell": {"a": 14.369, "b": 3.712, "c": 13.481, "beta": 118.66}, "sites": [["Hg", "2a", 0, 0, 0], ["Hg", "2c", 0, 0, 0.5], ["As", "4i", 0.2374, 0, 0.3805], ["As", "4i", 0.3468, 0, 0.1217], ["S", "4i", 0.0149, 0, 0.8322], ["S", "4i", 0.1657, 0, 0.6658], ["S", "4i", 0.3018, 0, 0.9361], ["S", "4i", 0.3609, 0, 0.5658]], "relaxed_in": "r²SCAN+rVV10", "starting_structure": "a guess, made by putting other elements into another crystal's structure, and relaxing or resizing it with learned potentials"}, "values": {"band_gap_eV": 1.98, "gap_type": "direct", "valence_top_at": "zone-boundary point k = (1, 0, 0)", "conduction_bottom_at": "zone-boundary point k = (1, 0, 0)", "least_direct_gap_eV": 1.98, "band_gap_with_spin_orbit_eV": 1.97, "least_direct_gap_with_spin_orbit_eV": 1.97}, "ground_state": {"method": "r²SCAN+rVV10", "program": "dft", "energy_above_hull_meV_per_atom": 59, "band_gap_eV": 1.45, "band_gap_with_spin_orbit_eV": 1.44, "magnetic_order": "none"}, "run_times": {"this_property": ["HSE06 single point with band energies (14 atoms, 54 k-points, bands at 7 k-points): 68 s on 16 vCPUs (Intel Xeon).", "HSE06 single point (14 atoms, 24 k-points): 21 s on 16 vCPUs (Intel Xeon).", "HSE06+SOC single point (14 atoms, 24 k-points): 3.3 min on 16 vCPUs (Intel Xeon).", "Together these used 76 vCPU-minutes."]}}